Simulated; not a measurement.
{"material": "P6₃/mmc WSe₂(0001) on P4₂/mnm FeGa₃(111)", "family": "junctions of semiconductors and insulators", "design": {"substrate": "FeGa3", "film": "WSe2", "fit": 1}, "method": "One abrupt interface between two stoichiometric slabs in vacuum, at 0 K, with the film strained to the substrate. Indices are on the axes of each space group's standard setting. Each crystal was relaxed beforehand in r²SCAN+rVV10 in VASP. The learned potential PET-MAD ranked its faces and endings, and with D3 chose the arrangement, and but for magnetic metals and some other magnets set the film's thinning and inner displacements and each slab's far face, which DFT holds as they are. r²SCAN+rVV10 in our DFT code (PAW, 480 eV, dipole correction) relaxed up to 6 Å on each side of the interface, and the same atoms of each slab alone, for up to three pairs of endings. The values are those of the pair with the highest work of separation less the cost of its two cuts, which is the potential's less what the bare slabs gain in DFT. Band edges are those of the unstrained bulk crystals in HSE06, plus any spin–orbit shift from r²SCAN in VASP, lined up by the atoms' potentials in each slab's middle, and followed to the interface along any field there.", "check_against_measurements": {"summary": "The valence offsets were compared with published measurements on 103 pairs, whatever face was measured, and the conduction offsets on 40, many of them derived from measured gaps. They were 0.91 and 0.93 eV off (root mean square). Half of the valence offsets were within 0.38 eV, but 19 missed by over 1 eV, and the worst by 3.9 eV. Sorted afterwards, those with a face that is said to be made neutral by a partly filled plane, or with a warning of a field, did no better than predicting no change, and those with a gap of over 6 eV were about 1.2 eV off. The work and the dipole are unchecked. About a fifth of the library was added after this comparison: most of its magnets, ordered alloys and semimetals, every crystal of over 24 atoms, and those with Pr, Nd or a noble gas.", "properties": {"valence offset": {"bar": "missed, with a mean error in a change of 0.92 eV, against a bar of 0.35 and 1.76 for predicting no change", "least_change_taken_as_resolved": "0.95 eV"}, "conduction offset": {"bar": "missed, with a mean error in a change of 0.70 eV, against a bar of 0.35 and 1.42 for predicting no change", "least_change_taken_as_resolved": "0.95 eV"}}}, "warnings": ["Nothing tests how far the two crystals would react in time, or whether this interface could be grown. Other faces, endings or oxygen contents can give very different values."], "caution": "Some of these results are doubtful; see the notes after them.", "substrate": {"formula": "FeGa3", "space_group": "P4_2/mnm", "lattice_lengths_A": [6.168, 6.168, 6.461], "face": "(111)", "cells_in_the_ending": 1, "outer_planes_before_relaxing": "Ga₂, FeGa₂ at 1.1 Å, Fe₂Ga₃ at 1.9 Å, Ga at 2.2 Å (the cut goes through a plane of Ga₃, and leaves it partly filled, with Ga₂)", "on_the_relaxed_bare_face": "each element's outermost atom lies at a depth of 0.0 Å for Ga and 1.1 Å for Fe", "hse06_gap_eV": 0.92, "r2scan_rvv10_gap_without_spin_orbit_coupling_eV": 0.58, "spin_orbit_coupling_included": true, "bare_ionisation_energy_eV": 4.67, "bare_electron_affinity_eV": 3.75}, "film": {"formula": "WSe2", "space_group": "P6_3/mmc", "lattice_lengths_A": [3.299, 3.299, 13.083], "face": "(0001)", "cells_in_the_ending": 1, "outer_planes_before_relaxing": "Se, W at 1.7 Å", "on_the_relaxed_bare_face": "each element's outermost atom lies at a depth of 0.0 Å for Se and 1.6 Å for W", "note": "The lattice lengths are the unstrained crystal's, and the bare levels the strained film's.", "hse06_gap_eV": 1.42, "r2scan_rvv10_gap_without_spin_orbit_coupling_eV": 1.12, "spin_orbit_coupling_included": true, "bare_ionisation_energy_eV": 5.19, "bare_electron_affinity_eV": 3.78}, "fit": "7 cells of WSe₂(0001) on 1 of FeGa₃(111), with [1-540] along [1-10], in 68.0 Å² and 196 atoms; the film is strained by +3.1% and −0.1% in the plane and −0.4% along its normal", "values": {"valence_offset_eV": -0.53, "conduction_offset_eV": -0.04, "work_of_separation_J_per_m2": 0.57, "shortest_distance_across_A": 2.55, "interface_dipole_eV": -0.01, "alignment": "between types I and II, as the two conduction edges are nearly level"}, "standard_errors": {"work_of_separation_J_per_m2": 0.05, "valence_offset_eV": 0.1, "conduction_offset_eV": 0.1, "interface_dipole_eV": 0.01, "shortest_distance_across_A": 0.1}, "definitions": {"valence_offset_eV": "The film's valence edge less the substrate's.", "conduction_offset_eV": "The film's conduction edge less the substrate's.", "work_of_separation_J_per_m2": "The energy to part the interface into two relaxed slabs, with the film still strained.", "shortest_distance_across_A": "The shortest distance between an atom of the substrate and one of the film.", "interface_dipole_eV": "How far joining raises the film's levels against the substrate's, from where a common vacuum level puts them.", "standard_errors": "Rough allowances for tied endings, a field in a slab, charge in r²SCAN's bands or a semimetal's gap on the k-mesh. They aren't statistical, and leave out the method's own error."}, "search": ["the learned potential PET-MAD, with D3's dispersion, relaxed 64 placings of 2 pairs of endings, and has a work of separation of 0.74 J/m² for this one", "FeGa₃ ends, before relaxing and in one cell of its face, in Ga₂, FeGa₂ at 1.1 Å, Fe₂Ga₃ at 1.9 Å, Ga at 2.2 Å (the cut goes through a plane of Ga₃, and leaves it partly filled, with Ga₂)", "WSe₂ ends, before relaxing and in one cell of its face, in Se, W at 1.7 Å"], "other_endings": ["in the same DFT with FeGa₃ ending in Ga₂, FeGa₂ at 0.9 Å, Fe₂Ga₃ at 1.8 Å, Ga at 2.1 Å (the cut goes through a plane of Ga₄, and leaves it partly filled, with Ga₂), which ranks 0.01 J/m² behind: valence offset −0.33 eV, conduction offset +0.16 eV, dipole −0.02 eV and work of separation 0.46 J/m², with a bare ionisation energy of 4.88 eV for FeGa₃ and Se–Fe nearest across (its joined cell's furthest atom, of W, moved 1.98 Å; less sure, for next to no gap in the joined cell, states deep in a bare slab's gap, a rearranged joined cell and a rearranged bare slab)", "another pair of endings ties with the first, in this ranking or in the potential's alone, so its values could have come first"], "bonding": "shortest distance across 2.55 Å (Se–Ga, the film's atom first); contacts within 1.17 times their covalent radii and 0.7 Å of both atoms' shortest: Se–Ga 2.9 per nm² at 2.55–2.77 Å, Se–Fe 1.5 per nm² at 2.66 Å", "structure": {"cell_A": [[8.722, 0.0, 0.0], [4.361, 7.795, 0.0], [0.0, 0.0, 64.0]], "symbols": "Ga Ga Ga Ga Fe Ga Fe Fe Ga Ga Ga Fe Ga Ga Ga Ga Ga Ga Ga Ga Fe Ga Fe Fe Ga Ga Ga Fe Ga Ga Ga Ga Ga Ga Ga Ga Fe Ga Fe Fe Ga Ga Ga Fe Ga Ga Ga Ga Ga Ga Ga Ga Fe Ga Fe Fe Ga Ga Ga Fe Ga Ga Ga Ga Ga Ga Ga Ga Fe Ga Fe Fe Ga Ga Ga Fe Ga Ga Ga Ga Ga Ga Ga Ga Fe Ga Fe Fe Ga Ga Ga Fe Ga Ga Ga Ga Ga Ga Ga Ga Fe Ga Fe Fe Ga Ga Ga Fe Ga Ga Ga Ga Se W Se Se W Se Se W Se Se W Se Se W Se Se W Se Se W Se Se W Se Se W Se Se W Se Se W Se Se W Se Se W Se Se W Se Se W Se Se W Se Se W Se Se W Se Se W Se Se W Se Se W Se Se W Se Se W Se Se W Se Se W Se Se W Se Se W Se Se W Se", "substrate_atoms": 112, "positions_from_the_learned_potential_A": [[8.53, 4.04, 6.94], [11.07, 5.72, 7.23], [5.71, 2.81, 8.05], [2.98, 2.74, 7.99], [4.35, 0.86, 8.17], [8.56, 6.33, 8.59], [10.09, 4.2, 8.8], [7.41, 4.17, 8.9], [6.66, 0.27, 8.4], [2.05, 0.23, 8.44], [8.73, 2.11, 9.03], [4.35, 7.6, 9.48], [11.73, 5.59, 9.81], [5.72, 5.62, 9.56], [4.37, 1.19, 10.43], [6.57, 2.95, 10.67], [2.19, 2.96, 10.62], [8.77, 4.74, 10.8], [1.37, 0.35, 11.38], [7.34, 0.35, 11.39], [4.36, 6.11, 11.73], [4.37, 3.78, 12.17], [5.72, 1.73, 12.43], [3.0, 1.73, 12.42], [6.54, 5.64, 12.38], [10.92, 5.65, 12.46], [8.72, 7.5, 12.69], [8.72, 5.17, 13.09], [7.37, 3.14, 13.37], [10.08, 3.14, 13.37], [4.36, 6.57, 14.05], [2.18, 0.51, 14.23], [6.54, 0.51, 14.23], [4.36, 2.24, 14.4], [10.08, 5.67, 15.08], [7.37, 5.67, 15.08], [8.72, 3.64, 15.36], [8.72, 1.31, 15.77], [5.73, 7.08, 16.03], [11.72, 7.08, 16.03], [2.18, 3.18, 16.03], [6.54, 3.18, 16.03], [4.36, 5.06, 16.3], [4.36, 2.73, 16.71], [3.01, 0.7, 16.98], [5.72, 0.7, 16.98], [8.72, 4.13, 17.67], [10.9, 5.86, 17.84], [6.54, 5.86, 17.84], [4.36, 7.59, 18.01], [5.72, 3.23, 18.7], [3.01, 3.23, 18.7], [4.36, 1.2, 18.97], [8.72, 6.67, 19.38], [10.09, 4.64, 19.65], [7.36, 4.64, 19.65], [6.54, 0.74, 19.65], [2.18, 0.74, 19.65], [8.72, 2.62, 19.92], [8.72, 0.29, 20.32], [11.73, 6.05, 20.6], [5.72, 6.05, 20.6], [4.36, 1.69, 21.28], [6.54, 3.42, 21.46], [2.18, 3.42, 21.46], [8.72, 5.15, 21.63], [1.35, 0.79, 22.31], [7.37, 0.79, 22.31], [4.36, 6.56, 22.59], [4.36, 4.23, 23.0], [5.73, 2.2, 23.26], [2.99, 2.2, 23.26], [6.54, 6.1, 23.26], [10.9, 6.1, 23.26], [4.36, 0.18, 23.53], [8.72, 5.64, 23.94], [7.37, 3.61, 24.21], [10.08, 3.61, 24.21], [4.36, 7.05, 24.9], [2.18, 0.98, 25.07], [6.54, 0.98, 25.07], [4.36, 2.71, 25.24], [10.08, 6.15, 25.93], [7.37, 6.15, 25.93], [8.72, 4.12, 26.2], [8.72, 1.8, 26.69], [5.71, 7.58, 26.9], [11.71, 7.58, 26.93], [2.22, 3.61, 26.69], [6.55, 3.65, 26.93], [4.37, 5.52, 27.13], [4.37, 3.16, 27.54], [2.98, 1.14, 27.96], [5.71, 1.17, 28.0], [8.76, 4.47, 28.49], [10.87, 6.36, 28.68], [6.55, 6.32, 28.61], [8.67, 0.3, 29.01], [5.71, 3.66, 29.75], [2.86, 3.72, 29.16], [4.24, 1.79, 30.01], [8.69, 7.21, 30.19], [10.12, 5.01, 30.43], [7.42, 5.11, 30.33], [6.35, 1.29, 31.09], [2.16, 1.14, 30.89], [8.62, 2.96, 30.92], [8.68, 0.56, 31.43], [11.66, 6.46, 31.36], [5.73, 6.35, 31.31], [3.08, 3.55, 31.57], [8.67, 5.45, 32.21], [6.4, 3.62, 57.06], [7.01, 5.47, 55.41], [6.4, 3.62, 53.77], [6.99, 5.46, 50.44], [6.38, 3.6, 48.79], [6.99, 5.46, 47.14], [6.38, 3.61, 43.92], [6.99, 5.46, 42.27], [6.38, 3.61, 40.62], [5.11, 5.12, 37.43], [4.52, 3.25, 35.78], [5.12, 5.12, 34.14], [5.78, 6.96, 57.06], [2.03, 1.02, 55.41], [5.78, 6.96, 53.77], [2.01, 1.0, 50.44], [5.76, 6.95, 48.79], [2.01, 1.0, 47.14], [5.76, 6.95, 43.92], [2.01, 1.0, 42.27], [5.76, 6.95, 40.62], [8.87, 0.65, 37.42], [3.9, 6.63, 35.76], [8.84, 0.65, 33.99], [3.29, 4.74, 57.06], [3.9, 6.59, 55.41], [3.29, 4.74, 53.77], [3.88, 6.57, 50.44], [3.27, 4.72, 48.79], [3.88, 6.57, 47.14], [3.26, 4.72, 43.92], [3.88, 6.57, 42.27], [3.26, 4.72, 40.62], [10.75, 6.24, 37.43], [10.14, 4.37, 35.81], [10.73, 6.23, 34.18], [7.02, 0.28, 57.06], [7.64, 2.13, 55.41], [7.02, 0.28, 53.77], [7.62, 2.12, 50.44], [7.0, 0.26, 48.79], [7.62, 2.11, 47.14], [7.0, 0.27, 43.92], [7.61, 2.12, 42.27], [7.0, 0.27, 40.62], [5.75, 1.77, 37.43], [9.49, 7.73, 35.79], [5.74, 1.76, 34.13], [8.89, 5.85, 57.06], [9.5, 7.7, 55.41], [8.89, 5.85, 53.77], [9.49, 7.68, 50.44], [8.87, 5.83, 48.79], [9.49, 7.68, 47.14], [8.87, 5.84, 43.92], [9.48, 7.69, 42.27], [8.87, 5.84, 40.62], [7.6, 7.35, 37.41], [6.98, 5.5, 35.8], [7.64, 7.31, 34.13], [3.91, 1.4, 57.06], [4.52, 3.25, 55.41], [3.91, 1.4, 53.77], [4.5, 3.23, 50.44], [3.89, 1.38, 48.79], [4.5, 3.23, 47.14], [3.89, 1.38, 43.92], [4.5, 3.23, 42.27], [3.89, 1.38, 40.62], [2.63, 2.85, 37.41], [1.98, 1.01, 35.74], [2.63, 2.9, 34.15], [9.52, 2.51, 57.06], [10.13, 4.36, 55.41], [9.52, 2.51, 53.77], [10.11, 4.34, 50.44], [9.5, 2.49, 48.79], [10.11, 4.34, 47.14], [9.49, 2.49, 43.92], [10.11, 4.34, 42.27], [9.49, 2.5, 40.62], [8.23, 3.97, 37.42], [7.62, 2.08, 35.77], [8.24, 3.99, 34.22]], "relaxed_positions_A": [[8.53, 4.04, 6.94], [11.07, 5.72, 7.23], [5.71, 2.81, 8.05], [2.98, 2.74, 7.99], [4.35, 0.86, 8.17], [8.56, 6.33, 8.59], [10.09, 4.2, 8.8], [7.41, 4.17, 8.9], [6.66, 0.27, 8.4], [2.05, 0.23, 8.44], [8.73, 2.11, 9.03], [4.35, 7.6, 9.48], [11.73, 5.59, 9.81], [5.72, 5.62, 9.56], [4.37, 1.19, 10.43], [6.57, 2.95, 10.67], [2.19, 2.96, 10.62], [8.77, 4.74, 10.8], [1.37, 0.35, 11.38], [7.34, 0.35, 11.39], [4.36, 6.11, 11.73], [4.37, 3.78, 12.17], [5.72, 1.73, 12.43], [3.0, 1.73, 12.42], [6.54, 5.64, 12.38], [10.92, 5.65, 12.46], [8.72, 7.5, 12.69], [8.72, 5.17, 13.09], [7.37, 3.14, 13.37], [10.08, 3.14, 13.37], [4.36, 6.57, 14.05], [2.18, 0.51, 14.23], [6.54, 0.51, 14.23], [4.36, 2.24, 14.4], [10.08, 5.67, 15.08], [7.37, 5.67, 15.08], [8.72, 3.64, 15.36], [8.72, 1.31, 15.77], [5.73, 7.08, 16.03], [11.72, 7.08, 16.03], [2.18, 3.18, 16.03], [6.54, 3.18, 16.03], [4.36, 5.06, 16.3], [4.36, 2.73, 16.71], [3.01, 0.7, 16.98], [5.72, 0.7, 16.98], [8.72, 4.13, 17.67], [10.9, 5.86, 17.84], [6.54, 5.86, 17.84], [4.36, 7.59, 18.01], [5.72, 3.23, 18.7], [3.01, 3.23, 18.7], [4.36, 1.2, 18.97], [8.72, 6.67, 19.38], [10.09, 4.64, 19.65], [7.36, 4.64, 19.65], [6.54, 0.74, 19.65], [2.18, 0.74, 19.65], [8.72, 2.62, 19.92], [8.72, 0.29, 20.32], [11.73, 6.05, 20.6], [5.72, 6.05, 20.6], [4.36, 1.69, 21.28], [6.54, 3.42, 21.46], [2.18, 3.42, 21.46], [8.72, 5.15, 21.63], [1.35, 0.79, 22.31], [7.37, 0.79, 22.31], [4.36, 6.56, 22.59], [4.36, 4.23, 23.0], [5.73, 2.2, 23.26], [2.99, 2.2, 23.26], [6.54, 6.1, 23.26], [10.9, 6.1, 23.26], [4.36, 0.18, 23.53], [8.72, 5.64, 23.94], [7.37, 3.61, 24.21], [10.08, 3.61, 24.21], [4.36, 7.05, 24.9], [2.18, 0.98, 25.07], [6.54, 0.98, 25.07], [4.36, 2.71, 25.24], [10.08, 6.15, 25.93], [7.37, 6.15, 25.93], [8.72, 4.12, 26.2], [8.71, 1.79, 26.65], [5.71, 7.58, 26.9], [11.71, 7.59, 26.93], [2.21, 3.6, 26.72], [6.56, 3.67, 26.95], [4.36, 5.54, 27.17], [4.38, 3.18, 27.53], [2.96, 1.19, 27.97], [5.7, 1.21, 27.97], [8.77, 4.49, 28.51], [10.81, 6.39, 28.67], [6.61, 6.32, 28.59], [8.69, 0.26, 28.97], [5.69, 3.65, 29.75], [2.96, 3.84, 29.16], [4.23, 1.78, 30.0], [8.7, 7.21, 30.23], [10.16, 5.04, 30.47], [7.38, 5.1, 30.33], [6.38, 1.33, 31.02], [2.15, 1.08, 30.79], [8.61, 2.99, 30.92], [8.68, 0.56, 31.41], [11.64, 6.53, 31.36], [5.72, 6.36, 31.3], [2.87, 3.42, 31.53], [8.61, 5.43, 32.19], [6.36, 3.61, 57.24], [6.98, 5.46, 55.6], [6.36, 3.61, 53.95], [6.96, 5.44, 50.62], [6.34, 3.59, 48.97], [6.96, 5.44, 47.32], [6.34, 3.59, 44.11], [6.95, 5.44, 42.46], [6.34, 3.59, 40.81], [5.14, 5.11, 37.5], [4.55, 3.25, 35.86], [5.15, 5.1, 34.2], [5.74, 6.95, 57.24], [1.99, 1.0, 55.6], [5.74, 6.95, 53.95], [1.97, 0.98, 50.62], [5.72, 6.93, 48.97], [1.97, 0.98, 47.32], [5.72, 6.93, 44.11], [1.97, 0.99, 42.46], [5.72, 6.93, 40.81], [8.9, 0.64, 37.51], [3.94, 6.63, 35.84], [8.87, 0.64, 34.06], [3.25, 4.72, 57.24], [3.86, 6.57, 55.6], [3.25, 4.72, 53.95], [3.84, 6.55, 50.62], [3.23, 4.7, 48.97], [3.84, 6.55, 47.32], [3.23, 4.7, 44.11], [3.84, 6.55, 42.46], [3.23, 4.71, 40.81], [10.78, 6.23, 37.51], [10.16, 4.37, 35.89], [10.76, 6.23, 34.24], [6.99, 0.26, 57.24], [7.6, 2.11, 55.6], [6.99, 0.27, 53.95], [7.58, 2.1, 50.62], [6.97, 0.25, 48.97], [7.58, 2.1, 47.32], [6.96, 0.25, 44.11], [7.58, 2.1, 42.46], [6.96, 0.25, 40.81], [5.78, 1.76, 37.51], [9.53, 7.71, 35.87], [5.78, 1.76, 34.2], [8.86, 5.83, 57.24], [9.47, 7.68, 55.6], [8.86, 5.83, 53.95], [9.45, 7.67, 50.62], [8.84, 5.81, 48.97], [9.45, 7.66, 47.32], [8.83, 5.82, 44.11], [9.45, 7.67, 42.46], [8.83, 5.82, 40.81], [7.63, 7.34, 37.49], [7.02, 5.49, 35.86], [7.67, 7.3, 34.18], [3.87, 1.38, 57.24], [4.48, 3.23, 55.6], [3.87, 1.38, 53.95], [4.46, 3.21, 50.62], [3.85, 1.36, 48.97], [4.46, 3.21, 47.32], [3.85, 1.36, 44.11], [4.46, 3.21, 42.46], [3.85, 1.36, 40.81], [2.66, 2.84, 37.5], [2.0, 1.01, 35.82], [2.66, 2.89, 34.23], [9.48, 2.49, 57.24], [10.09, 4.34, 55.6], [9.48, 2.49, 53.95], [10.07, 4.32, 50.62], [9.46, 2.47, 48.97], [10.07, 4.32, 47.32], [9.46, 2.48, 44.11], [10.07, 4.33, 42.46], [9.46, 2.48, 40.81], [8.26, 3.97, 37.5], [7.66, 2.07, 35.85], [8.28, 3.98, 34.26]], "largest_force_eV_per_A": 0.06}, "notes_on_the_results": {"warnings": ["Alone, the slab of FeGa₃ carries a field, by which its bare levels were moved 0.13 eV.", "Alone, the slab of FeGa₃ has states deep in its gap, as a face that isn't fully reconstructed does. Its bare levels, the dipole and the work may therefore be far from a real surface's, and so may the line-up where the crystals hardly bond.", "The joined cell has next to no gap in r²SCAN, so the offsets depend on how the states there are filled.", "The joined cell has rearranged, moving an atom of W in WSe₂ by 1.9 Å, and another search could end elsewhere.", "Alone, the slab of WSe₂ has rearranged, moving an atom of Se by 1.9 Å, much as in the joined cell. Its bare levels are that slab's, and the work is measured against it."]}, "run_times": ["structure search with the learned potential PET-MAD and D3 (196 atoms): 608 s on 16 vCPUs (AMD EPYC).", "r²SCAN+rVV10 potentials and edges of a bulk crystal in our DFT code, 2 runs (6 to 16 atoms): 6 to 7 s each on 16 vCPUs (AMD EPYC).", "HSE06 band edges of a bulk crystal in our DFT code (16 atoms): 9 s on 60 vCPUs (AMD EPYC).", "HSE06 band edges of a bulk crystal in our DFT code (6 atoms): 15 s on 16 vCPUs (AMD EPYC).", "r²SCAN+rVV10 relaxation of a slab in our DFT code, 5 runs (84 to 196 atoms): 99 to 1,513 s each on 16 vCPUs (AMD EPYC, Intel Xeon).", "r²SCAN+rVV10 single point of a slab in our DFT code, 2 runs (196 atoms): 757 to 801 s each on 60 vCPUs (Intel Xeon).", "r²SCAN+rVV10 single point of a slab in our DFT code, 3 runs (84 to 112 atoms): 116 to 246 s each on 16 vCPUs (AMD EPYC)."]}